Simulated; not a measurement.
{"series": "Thermal ALD from Ni(tmeda)Cl2 and Si2H6", "what_changes": "the film or its face", "about": "These values are gathered from the members' own records, and the series may have further members that aren't given here. A pair of members is compared in the methods that have both. The methods disagree on it if two put it in opposite orders, each by more than any stated margin, and it's otherwise too close to tell if one is within that margin. Signs are counted likewise. A percentage is null where the mean size is within the margin. Agreement between methods doesn't show that they're right.", "quantities": [{"quantity": "the lowest temperature at which the film grows, limited or not, in K", "methods_and_checks": ["Our own mean-field simulations of thermal ALD on one face of the film, every 25 °C from 50 to 650 °C, with rate constants from plane-wave DFT: rev-vdW-DF2's structures and vibrations, and each functional's single points. Doses are 10 Pa of the precursor for 2 s and 100 Pa of each co-reactant for 10 s. optB88-vdW is close kin to rev-vdW-DF2, and RPBE has no dispersion, which can give a molecule a false barrier to landing. The model has only the film's own surface and buries free carbon only where a quantity says so, so it can miss the decomposition that ends a real window. It assumes that by-products never return, so that an uphill cycle can run, that a dose of Si or B limits itself, and that just one layer of a compound film can react in a cycle, and mixes freely. It also assumes that H and a co-reactant's own species don't crowd the precursor's, though in DFT's layers they do. Many windows rest on that, so a note gives rev-vdW-DF2's value with shared crowding where it differs. Each cycle has its own list of steps, whose choice can change a carbon-bearing precursor's growth hundreds of times, and decide whether there is any. A full layer can jam, since a step's products need their whole size in it, which can give a false lack of growth. Growth can be very sensitive to those sizes: making one residue 7% smaller cut one cycle's a hundredfold, and giving fragments that differ only in H their own sizes, in place of one, moved some onsets by over 200 K, in several functionals alike. Growth counts as the film's where it's near its composition, the precursor doesn't go on depositing with its residues, and no one foreign solid stays favoured, with over one atom a nm² of its foreign elements on the face, through all the doses (in unlimited growth, the precursor's) of the last cycle, or of most of the last ones where they swing. One usually is after some dose, so a real film may be impure. Growth doesn't count as self-limited where a longer dose of the precursor, or of a co-reactant with Al or Zn, was found to raise the deposit steeply, to several layers. All four functionals put every checked deposition from a halide, a carbonyl or RuO4 too far uphill, by about half of its enthalpy's mean size, so a lack of growth, or etching, may be false even where they agree. This model missed our pass mark against published processes (70% of each outcome right, and temperatures within 50 K, better than guessing their median and 75% in order). So did an earlier version, whose cases guided its changes. It ran at its own doses, on flat faces, and is fitted to no case, but wasn't built blind to any. Growth counted, self-limited or not, at any temperature that the paper tried, unless one foreign solid stayed favoured. The figures are rev-vdW-DF2's. Its new cases are too few for a pass. Of 6 processes that grew the metal, it grew it in 3, but all of those are just old cases with one more dose. In 6 that grew an oxide or a nitride, it grew no metal, but nothing else either. For 7 precursors, its temperatures of decomposition were a mean 219 K from the published ones (42% of the absolute temperature; +162 K with its sign), or 120 K (23%; +40 K) if their carbon can become graphite, against 85 K for guessing their median. Many of the published ones are only upper bounds, and one is disputed. On the old cases, which are no test of the changes, it grew the metal in 19 of the 24 that did (RPBE in 4, and rev-vdW-DF2 in 2 if every adsorbate crowds every other), and wrongly in 3 of the 11 that didn't. It was off by 78 K (16%; +58 K) in 18 lowest reported temperatures of growth, against 47 K for guessing, and by 267 K (50%; +255 K) in 8 of decomposition, or 126 K (24%; +37 K) with graphite, against 86 K. Temperatures outside 50 to 650 °C count as those ends, and without graphite 9 of the 15 precursors didn't decompose below 650 °C. Most of the processes that grew the metal burn the ligands of Ru, Rh or Ir, and none confirms the model's growth from a chloride, or of a silicide or an aluminide. The model also missed our pass mark on published processes for Co, Cu, Ni, Pt, W and four nitrides, with no silicide or aluminide among them. They were listed beforehand, but the model was then changed after runs on closely related cycles, and a few weren't calculated. In rev-vdW-DF2 it grew the metal in 13 of 15 that did (7 if every adsorbate crowds every other, and 4 in RPBE), though two of those were only a Cu precursor's own decomposition. The count stayed at 13 until more of nitrogen's steps were added, which made it 14, but that came after these results had been seen, so the gain is no test. It grew the metal in just 2 of 12 more that had been set aside as poorer tests. It grew a conducting nitride in 2 of 10 that did, and only from 450 °C. Of 28 that gave an oxide, another nitride or nothing, it wrongly grew the conductor in 11 (4 with that crowding), and nothing in 14. With O₂ or O₃ as the only co-reactant, all 12 processes of Co, Cu, Ni and W really gave oxides, but it gave the metal in 7. It was off by a mean 122 K (23% of the absolute temperature; +89 K with its sign) in 11 lowest reported temperatures of growth, most of all on the nitrides, against 79 K for guessing their median. In 11 temperatures of decomposition, many only bounds and none on Cu or Ni, it was off by 264 K (51%; +264 K), or 135 K (26%; +84 K) with graphite, against 66 K. Those figures count as 650 °C the 2 that didn't grow below that, and the 7 that didn't decompose (1 with graphite)."], "members": [{"member": "Ni(111)", "note": "None up to 923 K in rev-vdW-DF2, r²SCAN+rVV10, optB88-vdW and RPBE. The cycles already deposit from 348 K in rev-vdW-DF2 (solid Si3N4), 498 K in r²SCAN+rVV10 (solid NiSi), 348 K in optB88-vdW (solid Si3N4) and 548 K in RPBE (solid C), and only the favouring of that solid keeps this from counting. How much of it would form wasn't calculated. The precursor's carbon has no sink in the model's main runs, so any that stays shuts the face, and limits the growth by assumption. A lack of deposition by the precursor alone, or a window's upper end, is therefore no sign that it's stable. In the other limit, if its carbon can also become graphite with no barrier, which may be too easy, the precursor alone first goes on depositing at 500 °C in rev-vdW-DF2. Only bare C atoms and chains become graphite, so any other fragments can jam the face, and delay that by over 100 K. Each functional takes free Ni(tmeda)Cl2 at its own lowest spin, with 0 unpaired electrons in rev-vdW-DF2, but 2 in r²SCAN+rVV10 and 2 in RPBE. On the face they all began from rev-vdW-DF2's spin, so one that favours another may bind it too weakly, by up to several tenths of an eV. "}, {"member": "NiSi(010)", "note": "None up to 923 K in rev-vdW-DF2 and r²SCAN+rVV10. Perhaps lower in optB88-vdW. At 50 °C in optB88-vdW; 300 to 375 °C in RPBE the deposit's ratio of Si to Ni is over an eighth off 1, so some or all of it is another silicide or the metal, though it counts as NiSi. Any metal from the precursor by itself grows at this compound face's rates, though it would soon cover the face, so such growth may be false. The precursor's carbon has no sink in the model's main runs, so any that stays shuts the face, and limits the growth by assumption. A lack of deposition by the precursor alone, or a window's upper end, is therefore no sign that it's stable. Only bare C atoms and chains become graphite, so any other fragments can jam the face, and delay that by over 100 K. Each functional takes free Ni(tmeda)Cl2 at its own lowest spin, with 0 unpaired electrons in rev-vdW-DF2, but 2 in r²SCAN+rVV10 and 2 in RPBE. On the face they all began from rev-vdW-DF2's spin, so one that favours another may bind it too weakly, by up to several tenths of an eV. In rev-vdW-DF2 at 50 to 400 °C a dose converts or removes nearly all of the main solid in the one layer within reach, so with a deeper reach it might go on. Near or below the simulated amounts of Ni*, DFT's layers rebuild the face or react, so their saturation is unsure, and a real face may go on reacting.", "optB88-vdW": 323.0, "RPBE": 498.0}, {"member": "NiSi(111)", "note": "With shared crowding, none. At 125 °C in rev-vdW-DF2; 525 to 550 and 650 °C in RPBE the deposit's ratio of Si to Ni is over an eighth off 1, so some or all of it is another silicide or the metal, though it counts as NiSi. Any metal from the precursor by itself grows at this compound face's rates, though it would soon cover the face, so such growth may be false. The precursor's carbon has no sink in the model's main runs, so any that stays shuts the face, and limits the growth by assumption. A lack of deposition by the precursor alone, or a window's upper end, is therefore no sign that it's stable. In the other limit, if its carbon can also become graphite with no barrier, which may be too easy, the precursor alone first goes on depositing at 650 °C in rev-vdW-DF2. Only bare C atoms and chains become graphite, so any other fragments can jam the face, and delay that by over 100 K. Each functional takes free Ni(tmeda)Cl2 at its own lowest spin, with 0 unpaired electrons in rev-vdW-DF2, but 2 in r²SCAN+rVV10 and 2 in RPBE. On the face they all began from rev-vdW-DF2's spin, so one that favours another may bind it too weakly, by up to several tenths of an eV. In rev-vdW-DF2 at 175 to 400 °C a dose converts or removes nearly all of the main solid in the one layer within reach, so with a deeper reach it might go on.", "rev-vdW-DF2": 398.0, "r²SCAN+rVV10": 423.0, "optB88-vdW": 448.0, "RPBE": 798.0}, {"member": "NiSi₂(111)", "note": "None up to 923 K in RPBE. With shared crowding, 648 K. Any metal from the precursor by itself grows at this compound face's rates, though it would soon cover the face, so such growth may be false. The precursor's carbon has no sink in the model's main runs, so any that stays shuts the face, and limits the growth by assumption. A lack of deposition by the precursor alone, or a window's upper end, is therefore no sign that it's stable. In the other limit, if its carbon can also become graphite with no barrier, which may be too easy, the precursor alone first goes on depositing at 575 °C in rev-vdW-DF2. Only bare C atoms and chains become graphite, so any other fragments can jam the face, and delay that by over 100 K. Each functional takes free Ni(tmeda)Cl2 at its own lowest spin, with 0 unpaired electrons in rev-vdW-DF2, but 2 in r²SCAN+rVV10 and 2 in RPBE. On the face they all began from rev-vdW-DF2's spin, so one that favours another may bind it too weakly, by up to several tenths of an eV. In rev-vdW-DF2 at 150 to 400 °C a dose converts or removes nearly all of the main solid in the one layer within reach, so with a deeper reach it might go on. Near or below the simulated amounts of Ni* and Cl*, DFT's layers rebuild the face or react, so their saturation is unsure, and a real face may go on reacting.", "rev-vdW-DF2": 473.0, "optB88-vdW": 473.0}, {"member": "δ-Ni₂Si(100)", "note": "None up to 923 K in rev-vdW-DF2, optB88-vdW and RPBE. Perhaps lower in r²SCAN+rVV10. Any metal from the precursor by itself grows at this compound face's rates, though it would soon cover the face, so such growth may be false. The precursor's carbon has no sink in the model's main runs, so any that stays shuts the face, and limits the growth by assumption. A lack of deposition by the precursor alone, or a window's upper end, is therefore no sign that it's stable. In the other limit, if its carbon can also become graphite with no barrier, which may be too easy, the precursor alone first goes on depositing at 350 °C in rev-vdW-DF2. Only bare C atoms and chains become graphite, so any other fragments can jam the face, and delay that by over 100 K. NiCl2 leaves as fast as its vapour pressure in the model allows at 350 to 375 °C in r²SCAN+rVV10. That rate is an upper bound, and the pressure can be several powers of ten off, so any etching, onset or end of growth there is unsure. Each functional takes free Ni(tmeda)Cl2 at its own lowest spin, with 0 unpaired electrons in rev-vdW-DF2, but 2 in r²SCAN+rVV10 and 2 in RPBE. On the face they all began from rev-vdW-DF2's spin, so one that favours another may bind it too weakly, by up to several tenths of an eV. In rev-vdW-DF2 at 50 to 400 °C a dose converts or removes nearly all of the main solid in the one layer within reach, so with a deeper reach it might go on. Near or below the simulated amounts of Si*, DFT's layers rebuild the face or react, so their saturation is unsure, and a real face may go on reacting.", "r²SCAN+rVV10": 323.0}]}, {"quantity": "the lowest temperature at which the precursor by itself goes on depositing its metal, or a carbide, nitride, oxide or phosphide of it, in K", "methods_and_checks": ["Our own mean-field simulations of thermal ALD on one face of the film, every 25 °C from 50 to 650 °C, with rate constants from plane-wave DFT: rev-vdW-DF2's structures and vibrations, and each functional's single points. Doses are 10 Pa of the precursor for 2 s and 100 Pa of each co-reactant for 10 s. optB88-vdW is close kin to rev-vdW-DF2, and RPBE has no dispersion, which can give a molecule a false barrier to landing. The model has only the film's own surface and buries free carbon only where a quantity says so, so it can miss the decomposition that ends a real window. It assumes that by-products never return, so that an uphill cycle can run, that a dose of Si or B limits itself, and that just one layer of a compound film can react in a cycle, and mixes freely. It also assumes that H and a co-reactant's own species don't crowd the precursor's, though in DFT's layers they do. Many windows rest on that, so a note gives rev-vdW-DF2's value with shared crowding where it differs. Each cycle has its own list of steps, whose choice can change a carbon-bearing precursor's growth hundreds of times, and decide whether there is any. A full layer can jam, since a step's products need their whole size in it, which can give a false lack of growth. Growth can be very sensitive to those sizes: making one residue 7% smaller cut one cycle's a hundredfold, and giving fragments that differ only in H their own sizes, in place of one, moved some onsets by over 200 K, in several functionals alike. Growth counts as the film's where it's near its composition, the precursor doesn't go on depositing with its residues, and no one foreign solid stays favoured, with over one atom a nm² of its foreign elements on the face, through all the doses (in unlimited growth, the precursor's) of the last cycle, or of most of the last ones where they swing. One usually is after some dose, so a real film may be impure. Growth doesn't count as self-limited where a longer dose of the precursor, or of a co-reactant with Al or Zn, was found to raise the deposit steeply, to several layers. All four functionals put every checked deposition from a halide, a carbonyl or RuO4 too far uphill, by about half of its enthalpy's mean size, so a lack of growth, or etching, may be false even where they agree. This model missed our pass mark against published processes (70% of each outcome right, and temperatures within 50 K, better than guessing their median and 75% in order). So did an earlier version, whose cases guided its changes. It ran at its own doses, on flat faces, and is fitted to no case, but wasn't built blind to any. Growth counted, self-limited or not, at any temperature that the paper tried, unless one foreign solid stayed favoured. The figures are rev-vdW-DF2's. Its new cases are too few for a pass. Of 6 processes that grew the metal, it grew it in 3, but all of those are just old cases with one more dose. In 6 that grew an oxide or a nitride, it grew no metal, but nothing else either. For 7 precursors, its temperatures of decomposition were a mean 219 K from the published ones (42% of the absolute temperature; +162 K with its sign), or 120 K (23%; +40 K) if their carbon can become graphite, against 85 K for guessing their median. Many of the published ones are only upper bounds, and one is disputed. On the old cases, which are no test of the changes, it grew the metal in 19 of the 24 that did (RPBE in 4, and rev-vdW-DF2 in 2 if every adsorbate crowds every other), and wrongly in 3 of the 11 that didn't. It was off by 78 K (16%; +58 K) in 18 lowest reported temperatures of growth, against 47 K for guessing, and by 267 K (50%; +255 K) in 8 of decomposition, or 126 K (24%; +37 K) with graphite, against 86 K. Temperatures outside 50 to 650 °C count as those ends, and without graphite 9 of the 15 precursors didn't decompose below 650 °C. Most of the processes that grew the metal burn the ligands of Ru, Rh or Ir, and none confirms the model's growth from a chloride, or of a silicide or an aluminide. The model also missed our pass mark on published processes for Co, Cu, Ni, Pt, W and four nitrides, with no silicide or aluminide among them. They were listed beforehand, but the model was then changed after runs on closely related cycles, and a few weren't calculated. In rev-vdW-DF2 it grew the metal in 13 of 15 that did (7 if every adsorbate crowds every other, and 4 in RPBE), though two of those were only a Cu precursor's own decomposition. The count stayed at 13 until more of nitrogen's steps were added, which made it 14, but that came after these results had been seen, so the gain is no test. It grew the metal in just 2 of 12 more that had been set aside as poorer tests. It grew a conducting nitride in 2 of 10 that did, and only from 450 °C. Of 28 that gave an oxide, another nitride or nothing, it wrongly grew the conductor in 11 (4 with that crowding), and nothing in 14. With O₂ or O₃ as the only co-reactant, all 12 processes of Co, Cu, Ni and W really gave oxides, but it gave the metal in 7. It was off by a mean 122 K (23% of the absolute temperature; +89 K with its sign) in 11 lowest reported temperatures of growth, most of all on the nitrides, against 79 K for guessing their median. In 11 temperatures of decomposition, many only bounds and none on Cu or Ni, it was off by 264 K (51%; +264 K), or 135 K (26%; +84 K) with graphite, against 66 K. Those figures count as 650 °C the 2 that didn't grow below that, and the 7 that didn't decompose (1 with graphite)."], "members": [{"member": "Ni(111)", "note": "No temperature can be given in r²SCAN+rVV10. With shared crowding, 798 K. The precursor's carbon has no sink in the model's main runs, so any that stays shuts the face, and limits the growth by assumption. A lack of deposition by the precursor alone, or a window's upper end, is therefore no sign that it's stable. In the other limit, if its carbon can also become graphite with no barrier, which may be too easy, the precursor alone first goes on depositing at 500 °C in rev-vdW-DF2. Only bare C atoms and chains become graphite, so any other fragments can jam the face, and delay that by over 100 K. Each functional takes free Ni(tmeda)Cl2 at its own lowest spin, with 0 unpaired electrons in rev-vdW-DF2, but 2 in r²SCAN+rVV10 and 2 in RPBE. On the face they all began from rev-vdW-DF2's spin, so one that favours another may bind it too weakly, by up to several tenths of an eV.", "rev-vdW-DF2": 773.0, "optB88-vdW": 823.0, "RPBE": 623.0}, {"member": "NiSi(010)", "note": "Any metal from the precursor by itself grows at this compound face's rates, though it would soon cover the face, so such growth may be false. The precursor's carbon has no sink in the model's main runs, so any that stays shuts the face, and limits the growth by assumption. A lack of deposition by the precursor alone, or a window's upper end, is therefore no sign that it's stable. Only bare C atoms and chains become graphite, so any other fragments can jam the face, and delay that by over 100 K. Each functional takes free Ni(tmeda)Cl2 at its own lowest spin, with 0 unpaired electrons in rev-vdW-DF2, but 2 in r²SCAN+rVV10 and 2 in RPBE. On the face they all began from rev-vdW-DF2's spin, so one that favours another may bind it too weakly, by up to several tenths of an eV. Near or below the simulated amounts of Ni*, DFT's layers rebuild the face or react, so their saturation is unsure, and a real face may go on reacting."}, {"member": "NiSi(111)", "note": "No temperature can be given in r²SCAN+rVV10 and RPBE. With shared crowding, 898 K. Any metal from the precursor by itself grows at this compound face's rates, though it would soon cover the face, so such growth may be false. The precursor's carbon has no sink in the model's main runs, so any that stays shuts the face, and limits the growth by assumption. A lack of deposition by the precursor alone, or a window's upper end, is therefore no sign that it's stable. In the other limit, if its carbon can also become graphite with no barrier, which may be too easy, the precursor alone first goes on depositing at 650 °C in rev-vdW-DF2. Only bare C atoms and chains become graphite, so any other fragments can jam the face, and delay that by over 100 K. Each functional takes free Ni(tmeda)Cl2 at its own lowest spin, with 0 unpaired electrons in rev-vdW-DF2, but 2 in r²SCAN+rVV10 and 2 in RPBE. On the face they all began from rev-vdW-DF2's spin, so one that favours another may bind it too weakly, by up to several tenths of an eV.", "rev-vdW-DF2": 923.0, "optB88-vdW": 873.0}, {"member": "NiSi₂(111)", "note": "With shared crowding, 898 K. Any metal from the precursor by itself grows at this compound face's rates, though it would soon cover the face, so such growth may be false. The precursor's carbon has no sink in the model's main runs, so any that stays shuts the face, and limits the growth by assumption. A lack of deposition by the precursor alone, or a window's upper end, is therefore no sign that it's stable. In the other limit, if its carbon can also become graphite with no barrier, which may be too easy, the precursor alone first goes on depositing at 575 °C in rev-vdW-DF2. Only bare C atoms and chains become graphite, so any other fragments can jam the face, and delay that by over 100 K. Each functional takes free Ni(tmeda)Cl2 at its own lowest spin, with 0 unpaired electrons in rev-vdW-DF2, but 2 in r²SCAN+rVV10 and 2 in RPBE. On the face they all began from rev-vdW-DF2's spin, so one that favours another may bind it too weakly, by up to several tenths of an eV. Near or below the simulated amounts of Ni* and Cl*, DFT's layers rebuild the face or react, so their saturation is unsure, and a real face may go on reacting.", "rev-vdW-DF2": 848.0, "r²SCAN+rVV10": 848.0, "optB88-vdW": 848.0, "RPBE": 723.0}, {"member": "δ-Ni₂Si(100)", "note": "With shared crowding, 673 K. Any metal from the precursor by itself grows at this compound face's rates, though it would soon cover the face, so such growth may be false. The precursor's carbon has no sink in the model's main runs, so any that stays shuts the face, and limits the growth by assumption. A lack of deposition by the precursor alone, or a window's upper end, is therefore no sign that it's stable. In the other limit, if its carbon can also become graphite with no barrier, which may be too easy, the precursor alone first goes on depositing at 350 °C in rev-vdW-DF2. Only bare C atoms and chains become graphite, so any other fragments can jam the face, and delay that by over 100 K. NiCl2 leaves as fast as its vapour pressure in the model allows at 350 to 375 °C in r²SCAN+rVV10. That rate is an upper bound, and the pressure can be several powers of ten off, so any etching, onset or end of growth there is unsure. Each functional takes free Ni(tmeda)Cl2 at its own lowest spin, with 0 unpaired electrons in rev-vdW-DF2, but 2 in r²SCAN+rVV10 and 2 in RPBE. On the face they all began from rev-vdW-DF2's spin, so one that favours another may bind it too weakly, by up to several tenths of an eV.", "rev-vdW-DF2": 623.0, "r²SCAN+rVV10": 723.0, "optB88-vdW": 673.0, "RPBE": 848.0}]}, {"quantity": "the lowest temperature at which one dose of the precursor by itself leaves a C atom a nm² in broken ligands, in K", "methods_and_checks": ["Our own mean-field simulations of thermal ALD on one face of the film, every 25 °C from 50 to 650 °C, with rate constants from plane-wave DFT: rev-vdW-DF2's structures and vibrations, and each functional's single points. Doses are 10 Pa of the precursor for 2 s and 100 Pa of each co-reactant for 10 s. optB88-vdW is close kin to rev-vdW-DF2, and RPBE has no dispersion, which can give a molecule a false barrier to landing. The model has only the film's own surface and buries free carbon only where a quantity says so, so it can miss the decomposition that ends a real window. It assumes that by-products never return, so that an uphill cycle can run, that a dose of Si or B limits itself, and that just one layer of a compound film can react in a cycle, and mixes freely. It also assumes that H and a co-reactant's own species don't crowd the precursor's, though in DFT's layers they do. Many windows rest on that, so a note gives rev-vdW-DF2's value with shared crowding where it differs. Each cycle has its own list of steps, whose choice can change a carbon-bearing precursor's growth hundreds of times, and decide whether there is any. A full layer can jam, since a step's products need their whole size in it, which can give a false lack of growth. Growth can be very sensitive to those sizes: making one residue 7% smaller cut one cycle's a hundredfold, and giving fragments that differ only in H their own sizes, in place of one, moved some onsets by over 200 K, in several functionals alike. Growth counts as the film's where it's near its composition, the precursor doesn't go on depositing with its residues, and no one foreign solid stays favoured, with over one atom a nm² of its foreign elements on the face, through all the doses (in unlimited growth, the precursor's) of the last cycle, or of most of the last ones where they swing. One usually is after some dose, so a real film may be impure. Growth doesn't count as self-limited where a longer dose of the precursor, or of a co-reactant with Al or Zn, was found to raise the deposit steeply, to several layers. All four functionals put every checked deposition from a halide, a carbonyl or RuO4 too far uphill, by about half of its enthalpy's mean size, so a lack of growth, or etching, may be false even where they agree. This model missed our pass mark against published processes (70% of each outcome right, and temperatures within 50 K, better than guessing their median and 75% in order). So did an earlier version, whose cases guided its changes. It ran at its own doses, on flat faces, and is fitted to no case, but wasn't built blind to any. Growth counted, self-limited or not, at any temperature that the paper tried, unless one foreign solid stayed favoured. The figures are rev-vdW-DF2's. Its new cases are too few for a pass. Of 6 processes that grew the metal, it grew it in 3, but all of those are just old cases with one more dose. In 6 that grew an oxide or a nitride, it grew no metal, but nothing else either. For 7 precursors, its temperatures of decomposition were a mean 219 K from the published ones (42% of the absolute temperature; +162 K with its sign), or 120 K (23%; +40 K) if their carbon can become graphite, against 85 K for guessing their median. Many of the published ones are only upper bounds, and one is disputed. On the old cases, which are no test of the changes, it grew the metal in 19 of the 24 that did (RPBE in 4, and rev-vdW-DF2 in 2 if every adsorbate crowds every other), and wrongly in 3 of the 11 that didn't. It was off by 78 K (16%; +58 K) in 18 lowest reported temperatures of growth, against 47 K for guessing, and by 267 K (50%; +255 K) in 8 of decomposition, or 126 K (24%; +37 K) with graphite, against 86 K. Temperatures outside 50 to 650 °C count as those ends, and without graphite 9 of the 15 precursors didn't decompose below 650 °C. Most of the processes that grew the metal burn the ligands of Ru, Rh or Ir, and none confirms the model's growth from a chloride, or of a silicide or an aluminide. The model also missed our pass mark on published processes for Co, Cu, Ni, Pt, W and four nitrides, with no silicide or aluminide among them. They were listed beforehand, but the model was then changed after runs on closely related cycles, and a few weren't calculated. In rev-vdW-DF2 it grew the metal in 13 of 15 that did (7 if every adsorbate crowds every other, and 4 in RPBE), though two of those were only a Cu precursor's own decomposition. The count stayed at 13 until more of nitrogen's steps were added, which made it 14, but that came after these results had been seen, so the gain is no test. It grew the metal in just 2 of 12 more that had been set aside as poorer tests. It grew a conducting nitride in 2 of 10 that did, and only from 450 °C. Of 28 that gave an oxide, another nitride or nothing, it wrongly grew the conductor in 11 (4 with that crowding), and nothing in 14. With O₂ or O₃ as the only co-reactant, all 12 processes of Co, Cu, Ni and W really gave oxides, but it gave the metal in 7. It was off by a mean 122 K (23% of the absolute temperature; +89 K with its sign) in 11 lowest reported temperatures of growth, most of all on the nitrides, against 79 K for guessing their median. In 11 temperatures of decomposition, many only bounds and none on Cu or Ni, it was off by 264 K (51%; +264 K), or 135 K (26%; +84 K) with graphite, against 66 K. Those figures count as 650 °C the 2 that didn't grow below that, and the 7 that didn't decompose (1 with graphite)."], "members": [{"member": "Ni(111)", "note": "With shared crowding, 723 K. The precursor's carbon has no sink in the model's main runs, so any that stays shuts the face, and limits the growth by assumption. A lack of deposition by the precursor alone, or a window's upper end, is therefore no sign that it's stable. In the other limit, if its carbon can also become graphite with no barrier, which may be too easy, the precursor alone first goes on depositing at 500 °C in rev-vdW-DF2. Only bare C atoms and chains become graphite, so any other fragments can jam the face, and delay that by over 100 K. Each functional takes free Ni(tmeda)Cl2 at its own lowest spin, with 0 unpaired electrons in rev-vdW-DF2, but 2 in r²SCAN+rVV10 and 2 in RPBE. On the face they all began from rev-vdW-DF2's spin, so one that favours another may bind it too weakly, by up to several tenths of an eV.", "r²SCAN+rVV10": 773.0, "RPBE": 423.0}, {"member": "NiSi(010)", "note": "None up to 923 K in rev-vdW-DF2 and RPBE. Any metal from the precursor by itself grows at this compound face's rates, though it would soon cover the face, so such growth may be false. The precursor's carbon has no sink in the model's main runs, so any that stays shuts the face, and limits the growth by assumption. A lack of deposition by the precursor alone, or a window's upper end, is therefore no sign that it's stable. Only bare C atoms and chains become graphite, so any other fragments can jam the face, and delay that by over 100 K. Each functional takes free Ni(tmeda)Cl2 at its own lowest spin, with 0 unpaired electrons in rev-vdW-DF2, but 2 in r²SCAN+rVV10 and 2 in RPBE. On the face they all began from rev-vdW-DF2's spin, so one that favours another may bind it too weakly, by up to several tenths of an eV. Near or below the simulated amounts of Ni*, DFT's layers rebuild the face or react, so their saturation is unsure, and a real face may go on reacting.", "optB88-vdW": 723.0}, {"member": "NiSi(111)", "note": "None up to 923 K in rev-vdW-DF2, r²SCAN+rVV10, optB88-vdW and RPBE. Any metal from the precursor by itself grows at this compound face's rates, though it would soon cover the face, so such growth may be false. The precursor's carbon has no sink in the model's main runs, so any that stays shuts the face, and limits the growth by assumption. A lack of deposition by the precursor alone, or a window's upper end, is therefore no sign that it's stable. In the other limit, if its carbon can also become graphite with no barrier, which may be too easy, the precursor alone first goes on depositing at 650 °C in rev-vdW-DF2. Only bare C atoms and chains become graphite, so any other fragments can jam the face, and delay that by over 100 K. Each functional takes free Ni(tmeda)Cl2 at its own lowest spin, with 0 unpaired electrons in rev-vdW-DF2, but 2 in r²SCAN+rVV10 and 2 in RPBE. On the face they all began from rev-vdW-DF2's spin, so one that favours another may bind it too weakly, by up to several tenths of an eV."}, {"member": "NiSi₂(111)", "note": "None up to 923 K in rev-vdW-DF2, r²SCAN+rVV10 and optB88-vdW. Any metal from the precursor by itself grows at this compound face's rates, though it would soon cover the face, so such growth may be false. The precursor's carbon has no sink in the model's main runs, so any that stays shuts the face, and limits the growth by assumption. A lack of deposition by the precursor alone, or a window's upper end, is therefore no sign that it's stable. In the other limit, if its carbon can also become graphite with no barrier, which may be too easy, the precursor alone first goes on depositing at 575 °C in rev-vdW-DF2. Only bare C atoms and chains become graphite, so any other fragments can jam the face, and delay that by over 100 K. Each functional takes free Ni(tmeda)Cl2 at its own lowest spin, with 0 unpaired electrons in rev-vdW-DF2, but 2 in r²SCAN+rVV10 and 2 in RPBE. On the face they all began from rev-vdW-DF2's spin, so one that favours another may bind it too weakly, by up to several tenths of an eV. Near or below the simulated amounts of Ni* and Cl*, DFT's layers rebuild the face or react, so their saturation is unsure, and a real face may go on reacting.", "RPBE": 923.0}, {"member": "δ-Ni₂Si(100)", "note": "None up to 923 K in RPBE. Any metal from the precursor by itself grows at this compound face's rates, though it would soon cover the face, so such growth may be false. The precursor's carbon has no sink in the model's main runs, so any that stays shuts the face, and limits the growth by assumption. A lack of deposition by the precursor alone, or a window's upper end, is therefore no sign that it's stable. In the other limit, if its carbon can also become graphite with no barrier, which may be too easy, the precursor alone first goes on depositing at 350 °C in rev-vdW-DF2. Only bare C atoms and chains become graphite, so any other fragments can jam the face, and delay that by over 100 K. NiCl2 leaves as fast as its vapour pressure in the model allows at 350 to 375 °C in r²SCAN+rVV10. That rate is an upper bound, and the pressure can be several powers of ten off, so any etching, onset or end of growth there is unsure. Each functional takes free Ni(tmeda)Cl2 at its own lowest spin, with 0 unpaired electrons in rev-vdW-DF2, but 2 in r²SCAN+rVV10 and 2 in RPBE. On the face they all began from rev-vdW-DF2's spin, so one that favours another may bind it too weakly, by up to several tenths of an eV.", "r²SCAN+rVV10": 598.0, "optB88-vdW": 648.0}]}, {"quantity": "the lowest temperature at which the precursor by itself goes on depositing if its carbon can also become graphite with no barrier, in K", "methods_and_checks": ["Our own mean-field simulations of thermal ALD on one face of the film, every 25 °C from 50 to 650 °C, with rate constants from plane-wave DFT: rev-vdW-DF2's structures and vibrations, and each functional's single points. Doses are 10 Pa of the precursor for 2 s and 100 Pa of each co-reactant for 10 s. optB88-vdW is close kin to rev-vdW-DF2, and RPBE has no dispersion, which can give a molecule a false barrier to landing. The model has only the film's own surface and buries free carbon only where a quantity says so, so it can miss the decomposition that ends a real window. It assumes that by-products never return, so that an uphill cycle can run, that a dose of Si or B limits itself, and that just one layer of a compound film can react in a cycle, and mixes freely. It also assumes that H and a co-reactant's own species don't crowd the precursor's, though in DFT's layers they do. Many windows rest on that, so a note gives rev-vdW-DF2's value with shared crowding where it differs. Each cycle has its own list of steps, whose choice can change a carbon-bearing precursor's growth hundreds of times, and decide whether there is any. A full layer can jam, since a step's products need their whole size in it, which can give a false lack of growth. Growth can be very sensitive to those sizes: making one residue 7% smaller cut one cycle's a hundredfold, and giving fragments that differ only in H their own sizes, in place of one, moved some onsets by over 200 K, in several functionals alike. Growth counts as the film's where it's near its composition, the precursor doesn't go on depositing with its residues, and no one foreign solid stays favoured, with over one atom a nm² of its foreign elements on the face, through all the doses (in unlimited growth, the precursor's) of the last cycle, or of most of the last ones where they swing. One usually is after some dose, so a real film may be impure. Growth doesn't count as self-limited where a longer dose of the precursor, or of a co-reactant with Al or Zn, was found to raise the deposit steeply, to several layers. All four functionals put every checked deposition from a halide, a carbonyl or RuO4 too far uphill, by about half of its enthalpy's mean size, so a lack of growth, or etching, may be false even where they agree. This model missed our pass mark against published processes (70% of each outcome right, and temperatures within 50 K, better than guessing their median and 75% in order). So did an earlier version, whose cases guided its changes. It ran at its own doses, on flat faces, and is fitted to no case, but wasn't built blind to any. Growth counted, self-limited or not, at any temperature that the paper tried, unless one foreign solid stayed favoured. The figures are rev-vdW-DF2's. Its new cases are too few for a pass. Of 6 processes that grew the metal, it grew it in 3, but all of those are just old cases with one more dose. In 6 that grew an oxide or a nitride, it grew no metal, but nothing else either. For 7 precursors, its temperatures of decomposition were a mean 219 K from the published ones (42% of the absolute temperature; +162 K with its sign), or 120 K (23%; +40 K) if their carbon can become graphite, against 85 K for guessing their median. Many of the published ones are only upper bounds, and one is disputed. On the old cases, which are no test of the changes, it grew the metal in 19 of the 24 that did (RPBE in 4, and rev-vdW-DF2 in 2 if every adsorbate crowds every other), and wrongly in 3 of the 11 that didn't. It was off by 78 K (16%; +58 K) in 18 lowest reported temperatures of growth, against 47 K for guessing, and by 267 K (50%; +255 K) in 8 of decomposition, or 126 K (24%; +37 K) with graphite, against 86 K. Temperatures outside 50 to 650 °C count as those ends, and without graphite 9 of the 15 precursors didn't decompose below 650 °C. Most of the processes that grew the metal burn the ligands of Ru, Rh or Ir, and none confirms the model's growth from a chloride, or of a silicide or an aluminide. The model also missed our pass mark on published processes for Co, Cu, Ni, Pt, W and four nitrides, with no silicide or aluminide among them. They were listed beforehand, but the model was then changed after runs on closely related cycles, and a few weren't calculated. In rev-vdW-DF2 it grew the metal in 13 of 15 that did (7 if every adsorbate crowds every other, and 4 in RPBE), though two of those were only a Cu precursor's own decomposition. The count stayed at 13 until more of nitrogen's steps were added, which made it 14, but that came after these results had been seen, so the gain is no test. It grew the metal in just 2 of 12 more that had been set aside as poorer tests. It grew a conducting nitride in 2 of 10 that did, and only from 450 °C. Of 28 that gave an oxide, another nitride or nothing, it wrongly grew the conductor in 11 (4 with that crowding), and nothing in 14. With O₂ or O₃ as the only co-reactant, all 12 processes of Co, Cu, Ni and W really gave oxides, but it gave the metal in 7. It was off by a mean 122 K (23% of the absolute temperature; +89 K with its sign) in 11 lowest reported temperatures of growth, most of all on the nitrides, against 79 K for guessing their median. In 11 temperatures of decomposition, many only bounds and none on Cu or Ni, it was off by 264 K (51%; +264 K), or 135 K (26%; +84 K) with graphite, against 66 K. Those figures count as 650 °C the 2 that didn't grow below that, and the 7 that didn't decompose (1 with graphite)."], "members": [{"member": "Ni(111)", "note": "With shared crowding, 798 K. The precursor's carbon has no sink in the model's main runs, so any that stays shuts the face, and limits the growth by assumption. A lack of deposition by the precursor alone, or a window's upper end, is therefore no sign that it's stable. In the other limit, if its carbon can also become graphite with no barrier, which may be too easy, the precursor alone first goes on depositing at 500 °C in rev-vdW-DF2. Only bare C atoms and chains become graphite, so any other fragments can jam the face, and delay that by over 100 K. Each functional takes free Ni(tmeda)Cl2 at its own lowest spin, with 0 unpaired electrons in rev-vdW-DF2, but 2 in r²SCAN+rVV10 and 2 in RPBE. On the face they all began from rev-vdW-DF2's spin, so one that favours another may bind it too weakly, by up to several tenths of an eV.", "rev-vdW-DF2": 773.0, "r²SCAN+rVV10": 898.0, "optB88-vdW": 773.0, "RPBE": 598.0}, {"member": "NiSi(010)", "note": "Any metal from the precursor by itself grows at this compound face's rates, though it would soon cover the face, so such growth may be false. The precursor's carbon has no sink in the model's main runs, so any that stays shuts the face, and limits the growth by assumption. A lack of deposition by the precursor alone, or a window's upper end, is therefore no sign that it's stable. Only bare C atoms and chains become graphite, so any other fragments can jam the face, and delay that by over 100 K. Each functional takes free Ni(tmeda)Cl2 at its own lowest spin, with 0 unpaired electrons in rev-vdW-DF2, but 2 in r²SCAN+rVV10 and 2 in RPBE. On the face they all began from rev-vdW-DF2's spin, so one that favours another may bind it too weakly, by up to several tenths of an eV. Near or below the simulated amounts of Ni*, DFT's layers rebuild the face or react, so their saturation is unsure, and a real face may go on reacting."}, {"member": "NiSi(111)", "note": "No temperature can be given in r²SCAN+rVV10. With shared crowding, 898 K. Any metal from the precursor by itself grows at this compound face's rates, though it would soon cover the face, so such growth may be false. The precursor's carbon has no sink in the model's main runs, so any that stays shuts the face, and limits the growth by assumption. A lack of deposition by the precursor alone, or a window's upper end, is therefore no sign that it's stable. In the other limit, if its carbon can also become graphite with no barrier, which may be too easy, the precursor alone first goes on depositing at 650 °C in rev-vdW-DF2. Only bare C atoms and chains become graphite, so any other fragments can jam the face, and delay that by over 100 K. Each functional takes free Ni(tmeda)Cl2 at its own lowest spin, with 0 unpaired electrons in rev-vdW-DF2, but 2 in r²SCAN+rVV10 and 2 in RPBE. On the face they all began from rev-vdW-DF2's spin, so one that favours another may bind it too weakly, by up to several tenths of an eV.", "rev-vdW-DF2": 923.0, "optB88-vdW": 898.0, "RPBE": 848.0}, {"member": "NiSi₂(111)", "note": "With shared crowding, 898 K. Any metal from the precursor by itself grows at this compound face's rates, though it would soon cover the face, so such growth may be false. The precursor's carbon has no sink in the model's main runs, so any that stays shuts the face, and limits the growth by assumption. A lack of deposition by the precursor alone, or a window's upper end, is therefore no sign that it's stable. In the other limit, if its carbon can also become graphite with no barrier, which may be too easy, the precursor alone first goes on depositing at 575 °C in rev-vdW-DF2. Only bare C atoms and chains become graphite, so any other fragments can jam the face, and delay that by over 100 K. Each functional takes free Ni(tmeda)Cl2 at its own lowest spin, with 0 unpaired electrons in rev-vdW-DF2, but 2 in r²SCAN+rVV10 and 2 in RPBE. On the face they all began from rev-vdW-DF2's spin, so one that favours another may bind it too weakly, by up to several tenths of an eV. Near or below the simulated amounts of Ni* and Cl*, DFT's layers rebuild the face or react, so their saturation is unsure, and a real face may go on reacting.", "rev-vdW-DF2": 848.0, "r²SCAN+rVV10": 848.0, "optB88-vdW": 848.0, "RPBE": 723.0}, {"member": "δ-Ni₂Si(100)", "note": "With shared crowding, 673 K. Any metal from the precursor by itself grows at this compound face's rates, though it would soon cover the face, so such growth may be false. The precursor's carbon has no sink in the model's main runs, so any that stays shuts the face, and limits the growth by assumption. A lack of deposition by the precursor alone, or a window's upper end, is therefore no sign that it's stable. In the other limit, if its carbon can also become graphite with no barrier, which may be too easy, the precursor alone first goes on depositing at 350 °C in rev-vdW-DF2. Only bare C atoms and chains become graphite, so any other fragments can jam the face, and delay that by over 100 K. NiCl2 leaves as fast as its vapour pressure in the model allows at 350 to 375 °C in r²SCAN+rVV10. That rate is an upper bound, and the pressure can be several powers of ten off, so any etching, onset or end of growth there is unsure. Each functional takes free Ni(tmeda)Cl2 at its own lowest spin, with 0 unpaired electrons in rev-vdW-DF2, but 2 in r²SCAN+rVV10 and 2 in RPBE. On the face they all began from rev-vdW-DF2's spin, so one that favours another may bind it too weakly, by up to several tenths of an eV.", "rev-vdW-DF2": 623.0, "r²SCAN+rVV10": 723.0, "optB88-vdW": 673.0, "RPBE": 848.0}]}, {"quantity": "the width of the film's window of self-limited growth up to 400 °C, in K (25 for each temperature in it)", "methods_and_checks": ["Our own mean-field simulations of thermal ALD on one face of the film, every 25 °C from 50 to 650 °C, with rate constants from plane-wave DFT: rev-vdW-DF2's structures and vibrations, and each functional's single points. Doses are 10 Pa of the precursor for 2 s and 100 Pa of each co-reactant for 10 s. optB88-vdW is close kin to rev-vdW-DF2, and RPBE has no dispersion, which can give a molecule a false barrier to landing. The model has only the film's own surface and buries free carbon only where a quantity says so, so it can miss the decomposition that ends a real window. It assumes that by-products never return, so that an uphill cycle can run, that a dose of Si or B limits itself, and that just one layer of a compound film can react in a cycle, and mixes freely. It also assumes that H and a co-reactant's own species don't crowd the precursor's, though in DFT's layers they do. Many windows rest on that, so a note gives rev-vdW-DF2's value with shared crowding where it differs. Each cycle has its own list of steps, whose choice can change a carbon-bearing precursor's growth hundreds of times, and decide whether there is any. A full layer can jam, since a step's products need their whole size in it, which can give a false lack of growth. Growth can be very sensitive to those sizes: making one residue 7% smaller cut one cycle's a hundredfold, and giving fragments that differ only in H their own sizes, in place of one, moved some onsets by over 200 K, in several functionals alike. Growth counts as the film's where it's near its composition, the precursor doesn't go on depositing with its residues, and no one foreign solid stays favoured, with over one atom a nm² of its foreign elements on the face, through all the doses (in unlimited growth, the precursor's) of the last cycle, or of most of the last ones where they swing. One usually is after some dose, so a real film may be impure. Growth doesn't count as self-limited where a longer dose of the precursor, or of a co-reactant with Al or Zn, was found to raise the deposit steeply, to several layers. All four functionals put every checked deposition from a halide, a carbonyl or RuO4 too far uphill, by about half of its enthalpy's mean size, so a lack of growth, or etching, may be false even where they agree. This model missed our pass mark against published processes (70% of each outcome right, and temperatures within 50 K, better than guessing their median and 75% in order). So did an earlier version, whose cases guided its changes. It ran at its own doses, on flat faces, and is fitted to no case, but wasn't built blind to any. Growth counted, self-limited or not, at any temperature that the paper tried, unless one foreign solid stayed favoured. The figures are rev-vdW-DF2's. Its new cases are too few for a pass. Of 6 processes that grew the metal, it grew it in 3, but all of those are just old cases with one more dose. In 6 that grew an oxide or a nitride, it grew no metal, but nothing else either. For 7 precursors, its temperatures of decomposition were a mean 219 K from the published ones (42% of the absolute temperature; +162 K with its sign), or 120 K (23%; +40 K) if their carbon can become graphite, against 85 K for guessing their median. Many of the published ones are only upper bounds, and one is disputed. On the old cases, which are no test of the changes, it grew the metal in 19 of the 24 that did (RPBE in 4, and rev-vdW-DF2 in 2 if every adsorbate crowds every other), and wrongly in 3 of the 11 that didn't. It was off by 78 K (16%; +58 K) in 18 lowest reported temperatures of growth, against 47 K for guessing, and by 267 K (50%; +255 K) in 8 of decomposition, or 126 K (24%; +37 K) with graphite, against 86 K. Temperatures outside 50 to 650 °C count as those ends, and without graphite 9 of the 15 precursors didn't decompose below 650 °C. Most of the processes that grew the metal burn the ligands of Ru, Rh or Ir, and none confirms the model's growth from a chloride, or of a silicide or an aluminide. The model also missed our pass mark on published processes for Co, Cu, Ni, Pt, W and four nitrides, with no silicide or aluminide among them. They were listed beforehand, but the model was then changed after runs on closely related cycles, and a few weren't calculated. In rev-vdW-DF2 it grew the metal in 13 of 15 that did (7 if every adsorbate crowds every other, and 4 in RPBE), though two of those were only a Cu precursor's own decomposition. The count stayed at 13 until more of nitrogen's steps were added, which made it 14, but that came after these results had been seen, so the gain is no test. It grew the metal in just 2 of 12 more that had been set aside as poorer tests. It grew a conducting nitride in 2 of 10 that did, and only from 450 °C. Of 28 that gave an oxide, another nitride or nothing, it wrongly grew the conductor in 11 (4 with that crowding), and nothing in 14. With O₂ or O₃ as the only co-reactant, all 12 processes of Co, Cu, Ni and W really gave oxides, but it gave the metal in 7. It was off by a mean 122 K (23% of the absolute temperature; +89 K with its sign) in 11 lowest reported temperatures of growth, most of all on the nitrides, against 79 K for guessing their median. In 11 temperatures of decomposition, many only bounds and none on Cu or Ni, it was off by 264 K (51%; +264 K), or 135 K (26%; +84 K) with graphite, against 66 K. Those figures count as 650 °C the 2 that didn't grow below that, and the 7 that didn't decompose (1 with graphite)."], "members": [{"member": "Ni(111)", "note": "The precursor's carbon has no sink in the model's main runs, so any that stays shuts the face, and limits the growth by assumption. A lack of deposition by the precursor alone, or a window's upper end, is therefore no sign that it's stable. In the other limit, if its carbon can also become graphite with no barrier, which may be too easy, the precursor alone first goes on depositing at 500 °C in rev-vdW-DF2. Only bare C atoms and chains become graphite, so any other fragments can jam the face, and delay that by over 100 K. Each functional takes free Ni(tmeda)Cl2 at its own lowest spin, with 0 unpaired electrons in rev-vdW-DF2, but 2 in r²SCAN+rVV10 and 2 in RPBE. On the face they all began from rev-vdW-DF2's spin, so one that favours another may bind it too weakly, by up to several tenths of an eV. ", "rev-vdW-DF2": 0.0, "r²SCAN+rVV10": 0.0, "optB88-vdW": 0.0, "RPBE": 0.0}, {"member": "NiSi(010)", "note": "At 50 °C in optB88-vdW; 300 to 375 °C in RPBE the deposit's ratio of Si to Ni is over an eighth off 1, so some or all of it is another silicide or the metal, though it counts as NiSi. Any metal from the precursor by itself grows at this compound face's rates, though it would soon cover the face, so such growth may be false. The precursor's carbon has no sink in the model's main runs, so any that stays shuts the face, and limits the growth by assumption. A lack of deposition by the precursor alone, or a window's upper end, is therefore no sign that it's stable. Only bare C atoms and chains become graphite, so any other fragments can jam the face, and delay that by over 100 K. Each functional takes free Ni(tmeda)Cl2 at its own lowest spin, with 0 unpaired electrons in rev-vdW-DF2, but 2 in r²SCAN+rVV10 and 2 in RPBE. On the face they all began from rev-vdW-DF2's spin, so one that favours another may bind it too weakly, by up to several tenths of an eV. In rev-vdW-DF2 at 50 to 400 °C a dose converts or removes nearly all of the main solid in the one layer within reach, so with a deeper reach it might go on. Near or below the simulated amounts of Ni*, DFT's layers rebuild the face or react, so their saturation is unsure, and a real face may go on reacting.", "rev-vdW-DF2": 0.0, "r²SCAN+rVV10": 0.0}, {"member": "NiSi(111)", "note": "With shared crowding, 0 K. At 125 °C in rev-vdW-DF2; 525 to 550 and 650 °C in RPBE the deposit's ratio of Si to Ni is over an eighth off 1, so some or all of it is another silicide or the metal, though it counts as NiSi. Any metal from the precursor by itself grows at this compound face's rates, though it would soon cover the face, so such growth may be false. The precursor's carbon has no sink in the model's main runs, so any that stays shuts the face, and limits the growth by assumption. A lack of deposition by the precursor alone, or a window's upper end, is therefore no sign that it's stable. In the other limit, if its carbon can also become graphite with no barrier, which may be too easy, the precursor alone first goes on depositing at 650 °C in rev-vdW-DF2. Only bare C atoms and chains become graphite, so any other fragments can jam the face, and delay that by over 100 K. Each functional takes free Ni(tmeda)Cl2 at its own lowest spin, with 0 unpaired electrons in rev-vdW-DF2, but 2 in r²SCAN+rVV10 and 2 in RPBE. On the face they all began from rev-vdW-DF2's spin, so one that favours another may bind it too weakly, by up to several tenths of an eV. In rev-vdW-DF2 at 175 to 400 °C a dose converts or removes nearly all of the main solid in the one layer within reach, so with a deeper reach it might go on.", "rev-vdW-DF2": 50.0, "RPBE": 0.0}, {"member": "NiSi₂(111)", "note": "With shared crowding, 50 K. Any metal from the precursor by itself grows at this compound face's rates, though it would soon cover the face, so such growth may be false. The precursor's carbon has no sink in the model's main runs, so any that stays shuts the face, and limits the growth by assumption. A lack of deposition by the precursor alone, or a window's upper end, is therefore no sign that it's stable. In the other limit, if its carbon can also become graphite with no barrier, which may be too easy, the precursor alone first goes on depositing at 575 °C in rev-vdW-DF2. Only bare C atoms and chains become graphite, so any other fragments can jam the face, and delay that by over 100 K. Each functional takes free Ni(tmeda)Cl2 at its own lowest spin, with 0 unpaired electrons in rev-vdW-DF2, but 2 in r²SCAN+rVV10 and 2 in RPBE. On the face they all began from rev-vdW-DF2's spin, so one that favours another may bind it too weakly, by up to several tenths of an eV. In rev-vdW-DF2 at 150 to 400 °C a dose converts or removes nearly all of the main solid in the one layer within reach, so with a deeper reach it might go on. Near or below the simulated amounts of Ni* and Cl*, DFT's layers rebuild the face or react, so their saturation is unsure, and a real face may go on reacting.", "rev-vdW-DF2": 225.0, "r²SCAN+rVV10": 175.0, "optB88-vdW": 225.0, "RPBE": 0.0}, {"member": "δ-Ni₂Si(100)", "note": "Any metal from the precursor by itself grows at this compound face's rates, though it would soon cover the face, so such growth may be false. The precursor's carbon has no sink in the model's main runs, so any that stays shuts the face, and limits the growth by assumption. A lack of deposition by the precursor alone, or a window's upper end, is therefore no sign that it's stable. In the other limit, if its carbon can also become graphite with no barrier, which may be too easy, the precursor alone first goes on depositing at 350 °C in rev-vdW-DF2. Only bare C atoms and chains become graphite, so any other fragments can jam the face, and delay that by over 100 K. NiCl2 leaves as fast as its vapour pressure in the model allows at 350 to 375 °C in r²SCAN+rVV10. That rate is an upper bound, and the pressure can be several powers of ten off, so any etching, onset or end of growth there is unsure. Each functional takes free Ni(tmeda)Cl2 at its own lowest spin, with 0 unpaired electrons in rev-vdW-DF2, but 2 in r²SCAN+rVV10 and 2 in RPBE. On the face they all began from rev-vdW-DF2's spin, so one that favours another may bind it too weakly, by up to several tenths of an eV. In rev-vdW-DF2 at 50 to 400 °C a dose converts or removes nearly all of the main solid in the one layer within reach, so with a deeper reach it might go on. Near or below the simulated amounts of Si*, DFT's layers rebuild the face or react, so their saturation is unsure, and a real face may go on reacting.", "rev-vdW-DF2": 0.0, "optB88-vdW": 0.0, "RPBE": 0.0}]}]}